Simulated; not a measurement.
{"formula": "V3WSe8", "space_group": "Cm", "property": "effective masses", "method": {"name": "r²SCAN+rVV10 without spin–orbit coupling or phonons, as the bare bands' conductivity masses, averaged over each edge's carriers at 300 K", "program": "The DFT code and BoltzTraP2 26.3.1", "known_error": "Our tests don't cover masses that fail their checks, or that are from a gap under 0.1 eV."}, "notes": ["Carrier masses, by BoltzTraP2 on the DFT code's bands in r²SCAN+rVV10 without spin–orbit coupling, whose gap is 0.09 eV. They are averaged over the carriers in all of a band edge's valleys at 300 K, with one relaxation time. The figures in these notes are only a guide, and aren't given as values.", "Values are capped at 50 mₑ. A heavier mass is only rough, and the interpolation's noise can make it far too light.", "The remaining notes are on the crystal's structure and ground state.", "r²SCAN+rVV10 can choose the wrong magnetic order, or give one to a crystal that really has none."], "caution": "Some of these results are doubtful; see the notes after them.", "values": {"electron_mass_mₑ": null, "hole_mass_mₑ": null}, "structure": {"cell": {"a": 12.991, "b": 3.32, "c": 11.542, "beta": 98.62}, "sites": [["V", "2a", 0, 0, 0], ["V", "2a", 0.0006, 0, 0.5057], ["V", "2a", 0.5, 0, 0.2512], ["W", "2a", 0.5004, 0, 0.7443], ["Se", "2a", 0.1225, 0, 0.3556], ["Se", "2a", 0.1263, 0, 0.8549], ["Se", "2a", 0.3736, 0, 0.5577], ["Se", "2a", 0.3769, 0, 0.0639], ["Se", "2a", 0.6234, 0, 0.1054], ["Se", "2a", 0.6279, 0, 0.601], ["Se", "2a", 0.8743, 0, 0.8119], ["Se", "2a", 0.878, 0, 0.3147]], "relaxed_in": "r²SCAN+rVV10", "starting_structure": "a guess, made by putting other elements into another crystal's structure, and relaxing or resizing it with learned potentials"}, "ground_state": {"method": "r²SCAN+rVV10", "program": "dft", "energy_above_hull_meV_per_atom": 21, "magnetic_order": "antiferromagnetic"}, "notes_on_the_results": {"notes": ["Electrons: 1.55 mₑ along b, 250 at 21° from c and 930 at 16° from [101], with a harmonic mean of 4.62. Within the layers the mass runs from 1.55 mₑ along b to 280 along c, with a harmonic mean of 3.09, or 3.01 with the heavier counted as 50. Their density-of-states mass, with all bands and valleys, is 5.54 mₑ. At the edge's own wavevector, the next band of its spin lies 0.61 eV higher. Among the states within 0.1 eV of the edge, that vertical distance falls to about 0.41 eV.", "Holes: 1.44 mₑ along a, 2.19 along b and 15.3 normal to the ab plane, with a harmonic mean of 2.46. Within the layers the mass runs from 2.19 mₑ along b to 13.2 along c, with a harmonic mean of 3.76. Their density-of-states mass, with all bands and valleys, is 3.40 mₑ. At the edge's own wavevector, the next band of its spin lies 0.28 eV lower. Among the states within 0.1 eV of the edge, that vertical distance falls to about 0.12 eV.", "The magnetic cell is twice as large as the crystal's primitive cell. That folds the bands, so the next band can be the same one, brought from another wavevector.", "With a gap under 0.1 eV the masses are unsure, since a slight error in the levels could close it, or change a light mass greatly.", "The remaining notes are on the crystal's structure and ground state.", "Calculated moments can open a gap as narrow as this crystal's in one that is really a metal, as r²SCAN's do in TaSe₂, though a real gap may also be wider."]}, "run_times": {"this_property": ["r²SCAN+rVV10 single point with band energies, 6 runs (24 atoms, 320 k-points, spin-polarised): from 74 s (bands at 2 k-points) to 6.6 min (bands at 124 k-points) on 16 vCPUs (AMD EPYC), summing to 28 min.", "BoltzTraP2, band interpolation and Boltzmann transport (24 atoms, 12 bands, 352 irreducible k-points): 7 s on 4 vCPUs (Intel Xeon).", "Together these used 7.5 vCPU-hours."]}}